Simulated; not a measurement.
{"material": "P6₃/mmc K₃P(0001) on Pnma SrIn₂O₄(100)", "family": "junctions of semiconductors and insulators", "design": {"substrate": "SrIn2O4", "film": "K3P", "fit": 1}, "method": "One abrupt interface between two stoichiometric slabs in vacuum, at 0 K, with the film strained to the substrate. Indices are on the axes of each space group's standard setting. Each crystal was relaxed beforehand in r²SCAN+rVV10 in VASP. The learned potential PET-MAD ranked its faces and endings, and with D3 chose the arrangement, and but for magnetic metals and some other magnets set the film's thinning and inner displacements and each slab's far face, which DFT holds as they are. r²SCAN+rVV10 in our DFT code (PAW, 480 eV, dipole correction) relaxed up to 6 Å on each side of the interface, and the same atoms of each slab alone, for up to three pairs of endings. The values are those of the pair with the highest work of separation less the cost of its two cuts, which is the potential's less what the bare slabs gain in DFT. Band edges are those of the unstrained bulk crystals in HSE06, plus any spin–orbit shift, lined up by the atoms' potentials in each slab's middle, and followed to the interface along any field there. The spin–orbit shifts of SrIn₂O₄ are from r²SCAN in VASP.", "check_against_measurements": {"summary": "The valence offsets were compared with published measurements on 103 pairs, whatever face was measured, and the conduction offsets on 40, many of them derived from measured gaps. They were 0.91 and 0.93 eV off (root mean square). Half of the valence offsets were within 0.38 eV, but 19 missed by over 1 eV, and the worst by 3.9 eV. Sorted afterwards, those with a face that is said to be made neutral by a partly filled plane, or with a warning of a field, did no better than predicting no change, and those with a gap of over 6 eV were about 1.2 eV off. The work and the dipole are unchecked. About a fifth of the library was added after this comparison: most of its magnets, ordered alloys and semimetals, every crystal of over 24 atoms, and those with Pr, Nd or a noble gas.", "properties": {"valence offset": {"bar": "missed, with a mean error in a change of 0.92 eV, against a bar of 0.35 and 1.76 for predicting no change", "least_change_taken_as_resolved": "0.95 eV"}, "conduction offset": {"bar": "missed, with a mean error in a change of 0.70 eV, against a bar of 0.35 and 1.42 for predicting no change", "least_change_taken_as_resolved": "0.95 eV"}}}, "warnings": ["Only those faces of SrIn₂O₄ that have small cells were tried, so it may have one of lower energy.", "Nothing tests how far the two crystals would react in time, or whether this interface could be grown. Other faces, endings or oxygen contents can give very different values."], "caution": "Some of these results are doubtful; see the notes after them.", "substrate": {"formula": "SrIn2O4", "space_group": "Pnma", "lattice_lengths_A": [9.829, 3.275, 11.516], "face": "(100)", "cells_in_the_ending": 1, "outer_planes_before_relaxing": "O, In₂O at 0.4 Å, O at 1.0 Å, O at 1.4 Å", "on_the_relaxed_bare_face": "each element's outermost atom lies at a depth of 0.0 Å for O, 0.4 Å for In and 3.5 Å for Sr", "hse06_gap_eV": 3.48, "r2scan_rvv10_gap_without_spin_orbit_coupling_eV": 2.58, "spin_orbit_coupling_included": true, "bare_ionisation_energy_eV": 7.34, "bare_electron_affinity_eV": 3.86}, "film": {"formula": "K3P", "space_group": "P6_3/mmc", "lattice_lengths_A": [5.642, 5.642, 9.967], "face": "(0001)", "cells_in_the_ending": 1, "outer_planes_before_relaxing": "K, KP at 1.7 Å", "on_the_relaxed_bare_face": "each element's outermost atom lies at a depth of 0.0 Å for K and 1.9 Å for P", "note": "The lattice lengths are the unstrained crystal's, and the bare levels the strained film's.", "hse06_gap_eV": 0.87, "r2scan_rvv10_gap_without_spin_orbit_coupling_eV": 0.59, "spin_orbit_coupling_included": false, "bare_ionisation_energy_eV": 2.46, "bare_electron_affinity_eV": 1.59}, "fit": "4 cells of K₃P(0001) on 3 of SrIn₂O₄(100), with [1-100] along [010], in 113.1 Å² and 248 atoms; the film is strained by +2.1% and +0.5% in the plane and +0.0% along its normal", "values": {"valence_offset_eV": 2.13, "conduction_offset_eV": -0.47, "work_of_separation_J_per_m2": 1.49, "shortest_distance_across_A": 2.51, "interface_dipole_eV": -2.74, "alignment": "straddling (type I), with the lower conduction edge in K₃P and the higher valence edge in K₃P"}, "standard_errors": {}, "definitions": {"valence_offset_eV": "The film's valence edge less the substrate's.", "conduction_offset_eV": "The film's conduction edge less the substrate's.", "work_of_separation_J_per_m2": "The energy to part the interface into two relaxed slabs, with the film still strained.", "shortest_distance_across_A": "The shortest distance between an atom of the substrate and one of the film.", "interface_dipole_eV": "How far joining raises the film's levels against the substrate's, from where a common vacuum level puts them."}, "search": ["the learned potential PET-MAD, with D3's dispersion, relaxed 30 placings of 3 pairs of endings, and has a work of separation of 1.48 J/m² for this one", "SrIn₂O₄ ends, before relaxing and in one cell of its face, in O, In₂O at 0.4 Å, O at 1.0 Å, O at 1.4 Å", "K₃P ends, before relaxing and in one cell of its face, in K, KP at 1.7 Å"], "other_endings": ["in the same DFT with SrIn₂O₄ ending in Sr, O at 0.4 Å, O at 1.2 Å, In₂O at 1.6 Å (the cut goes through a plane of Sr₂, and leaves it partly filled, with Sr), which ranks 0.34 J/m² behind: valence offset +3.02 eV, conduction offset +0.41 eV, dipole +0.02 eV and work of separation 1.01 J/m², with a bare ionisation energy of 5.46 eV for SrIn₂O₄ and K–O nearest across (its joined cell's furthest atom, of K, moved 4.20 Å; less sure, for a field in a slab and a rearranged joined cell)", "in the same DFT with SrIn₂O₄ ending in O, Sr₂ at 0.4 Å, O at 0.8 Å, O at 1.7 Å, which ranks 0.64 J/m² behind: valence offset +2.36 eV, conduction offset −0.25 eV, dipole −0.26 eV and work of separation 0.85 J/m², with a bare ionisation energy of 5.08 eV for SrIn₂O₄ and K–O nearest across (its joined cell's furthest atom, of K, moved 1.71 Å; less sure, for a field in a slab, states deep in a bare slab's gap and a rearranged joined cell)"], "bonding": "shortest distance across 2.51 Å (K–O, the film's atom first); contacts within 1.17 times their covalent radii and 0.7 Å of both atoms' shortest: K–O 15.0 per nm² at 2.51–2.89 Å, P–In 1.8 per nm² at 2.59–2.65 Å, K–In 3.5 per nm² at 3.15–3.95 Å", "structure": {"cell_A": [[9.824, 0.0, 0.0], [0.0, 11.516, 0.0], [0.0, 0.0, 57.6]], "symbols": "O Sr Sr O O In O In O O In O In O O Sr Sr O O In O In O O In O In O O Sr Sr O O In O In O O In O In O O Sr Sr O O In O In O O In O In O O Sr Sr O O In O In O O In O In O O Sr Sr O O In O In O O In O In O O Sr Sr O O In O In O O In O In O O Sr Sr O O In O In O O In O In O O Sr Sr O O In O In O O In O In O O Sr Sr O O In O In O O In O In O O Sr Sr O O In O In O O In O In O O Sr Sr O O In O In O O In O In O K K P K K K P K K K P K K K P K K K P K K K P K K K P K K K P K K K P K K K P K K K P K K K P K K K P K K K P K K K P K K K P K K K P K K K P K K K P K K K P K", "substrate_atoms": 168, "positions_from_the_learned_potential_A": [[2.46, 7.84, 6.8], [0.82, 9.39, 7.01], [2.46, 3.89, 7.3], [0.82, 2.05, 7.53], [0.82, 5.4, 8.26], [2.45, 6.97, 8.66], [2.46, 10.64, 8.59], [2.46, 1.25, 8.78], [0.82, 8.21, 9.39], [2.46, 3.24, 9.76], [0.82, 10.22, 10.15], [0.82, 0.82, 10.27], [0.82, 4.53, 10.31], [2.46, 5.98, 10.65], [2.46, 9.62, 11.52], [0.82, 7.52, 11.88], [2.46, 1.76, 11.99], [0.82, 3.83, 12.36], [0.82, 0.24, 13.2], [2.46, 10.29, 13.6], [2.46, 6.62, 13.6], [2.46, 4.48, 13.71], [0.82, 9.01, 14.17], [2.46, 2.5, 14.61], [0.82, 7.04, 15.08], [0.82, 4.9, 15.19], [0.82, 1.22, 15.19], [2.46, 11.28, 15.59], [2.46, 7.68, 16.43], [0.82, 9.76, 16.79], [2.46, 4.0, 16.91], [0.82, 1.93, 17.28], [0.82, 5.52, 18.11], [2.46, 6.98, 18.51], [2.46, 10.66, 18.51], [2.46, 1.28, 18.62], [0.82, 8.26, 19.09], [2.46, 3.25, 19.53], [0.82, 10.24, 20.0], [0.82, 0.86, 20.1], [0.82, 4.53, 20.11], [2.46, 6.01, 20.51], [2.45, 9.61, 21.34], [0.83, 7.49, 21.75], [2.46, 1.8, 21.78], [0.83, 3.86, 22.17], [0.78, 0.21, 23.01], [2.47, 10.28, 23.45], [2.45, 6.7, 23.56], [2.45, 4.5, 23.61], [0.8, 9.07, 23.97], [2.48, 2.47, 24.41], [0.73, 7.02, 25.03], [0.8, 4.82, 24.94], [0.83, 1.26, 24.86], [2.49, 11.45, 25.45], [5.73, 7.84, 6.8], [4.09, 9.39, 7.01], [5.73, 3.89, 7.3], [4.09, 2.05, 7.53], [4.09, 5.4, 8.26], [5.73, 6.97, 8.66], [5.73, 10.64, 8.59], [5.73, 1.25, 8.78], [4.09, 8.21, 9.39], [5.73, 3.24, 9.76], [4.09, 10.22, 10.15], [4.09, 0.82, 10.27], [4.09, 4.53, 10.31], [5.73, 5.98, 10.65], [5.73, 9.62, 11.52], [4.09, 7.52, 11.88], [5.73, 1.76, 11.99], [4.09, 3.83, 12.36], [4.09, 0.24, 13.2], [5.73, 10.29, 13.6], [5.73, 6.62, 13.6], [5.73, 4.48, 13.71], [4.09, 9.01, 14.17], [5.73, 2.5, 14.61], [4.09, 7.04, 15.08], [4.09, 4.9, 15.19], [4.09, 1.22, 15.19], [5.73, 11.28, 15.59], [5.73, 7.68, 16.43], [4.09, 9.76, 16.79], [5.73, 4.0, 16.91], [4.09, 1.93, 17.28], [4.09, 5.52, 18.11], [5.73, 6.98, 18.51], [5.73, 10.66, 18.51], [5.73, 1.28, 18.62], [4.09, 8.26, 19.09], [5.73, 3.25, 19.53], [4.09, 10.24, 20.0], [4.09, 0.86, 20.1], [4.09, 4.53, 20.11], [5.72, 6.0, 20.49], [5.75, 9.61, 21.36], [4.08, 7.52, 21.72], [5.74, 1.77, 21.79], [4.09, 3.83, 22.19], [4.1, 0.21, 22.97], [5.73, 10.25, 23.49], [5.73, 6.67, 23.41], [5.72, 4.49, 23.58], [4.08, 9.0, 23.94], [5.75, 2.47, 24.42], [4.14, 7.08, 24.93], [4.08, 4.9, 24.97], [4.12, 1.2, 24.87], [5.75, 11.4, 25.39], [9.01, 7.84, 6.8], [7.37, 9.39, 7.01], [9.01, 3.89, 7.3], [7.37, 2.05, 7.53], [7.37, 5.4, 8.26], [9.0, 6.97, 8.66], [9.01, 10.64, 8.59], [9.01, 1.25, 8.78], [7.37, 8.21, 9.39], [9.01, 3.24, 9.76], [7.37, 10.22, 10.15], [7.37, 0.82, 10.27], [7.37, 4.53, 10.31], [9.01, 5.98, 10.65], [9.01, 9.62, 11.52], [7.37, 7.52, 11.88], [9.01, 1.76, 11.99], [7.37, 3.83, 12.36], [7.37, 0.24, 13.2], [9.01, 10.29, 13.6], [9.01, 6.62, 13.6], [9.01, 4.48, 13.71], [7.37, 9.01, 14.17], [9.01, 2.5, 14.61], [7.37, 7.04, 15.08], [7.37, 4.9, 15.19], [7.37, 1.22, 15.19], [9.01, 11.28, 15.59], [9.01, 7.68, 16.43], [7.37, 9.76, 16.79], [9.01, 4.0, 16.91], [7.37, 1.93, 17.28], [7.37, 5.52, 18.11], [9.01, 6.98, 18.51], [9.01, 10.66, 18.51], [9.01, 1.28, 18.62], [7.37, 8.26, 19.09], [9.01, 3.25, 19.53], [7.37, 10.24, 20.0], [7.37, 0.86, 20.1], [7.37, 4.53, 20.11], [9.01, 6.0, 20.51], [9.0, 9.54, 21.29], [7.36, 7.49, 21.69], [9.01, 1.81, 21.77], [7.34, 3.85, 22.17], [7.44, 0.17, 23.01], [9.02, 10.22, 23.3], [8.95, 6.69, 23.48], [8.99, 4.52, 23.53], [7.42, 9.06, 24.08], [8.99, 2.47, 24.24], [7.27, 7.04, 24.93], [7.37, 4.89, 24.96], [7.39, 1.21, 24.89], [9.05, 0.37, 25.96], [7.11, 4.29, 50.8], [3.81, 4.3, 49.05], [5.41, 7.17, 49.05], [7.09, 4.3, 47.34], [5.46, 7.18, 45.74], [3.83, 4.3, 44.05], [7.12, 4.3, 44.05], [5.46, 7.18, 42.37], [7.09, 4.3, 40.76], [3.81, 4.3, 39.07], [5.44, 7.18, 39.07], [7.09, 4.3, 37.38], [5.46, 7.18, 35.77], [3.83, 4.3, 34.09], [7.12, 4.3, 34.09], [5.46, 7.18, 32.4], [7.18, 3.88, 30.52], [2.47, 4.46, 26.96], [5.66, 7.35, 27.04], [5.69, 3.98, 26.82], [7.11, 10.05, 50.8], [3.81, 10.05, 49.05], [5.41, 1.41, 49.05], [7.09, 10.05, 47.34], [5.46, 1.42, 45.74], [3.83, 10.06, 44.05], [7.12, 10.06, 44.05], [5.46, 1.42, 42.37], [7.09, 10.06, 40.76], [3.81, 10.06, 39.07], [5.44, 1.42, 39.07], [7.09, 10.06, 37.38], [5.46, 1.42, 35.77], [3.83, 10.06, 34.09], [7.12, 10.06, 34.09], [5.46, 1.42, 32.4], [6.96, 10.23, 30.61], [4.19, 10.4, 27.31], [5.58, 1.41, 29.08], [7.44, 9.99, 26.79], [2.2, 7.17, 50.8], [8.72, 7.17, 49.05], [0.5, 10.05, 49.05], [2.17, 7.18, 47.34], [0.55, 10.06, 45.74], [8.74, 7.18, 44.05], [2.2, 7.18, 44.05], [0.55, 10.05, 42.37], [2.18, 7.18, 40.76], [8.72, 7.18, 39.07], [0.53, 10.06, 39.07], [2.18, 7.18, 37.38], [0.55, 10.06, 35.77], [8.74, 7.18, 34.09], [2.2, 7.18, 34.09], [0.55, 10.05, 32.4], [1.87, 7.05, 30.26], [8.65, 6.88, 28.42], [0.02, 9.59, 29.49], [0.9, 9.87, 26.58], [2.2, 1.42, 50.8], [8.72, 1.42, 49.05], [0.5, 4.29, 49.05], [2.17, 1.42, 47.34], [0.55, 4.3, 45.74], [8.74, 1.42, 44.05], [2.2, 1.42, 44.05], [0.55, 4.3, 42.37], [2.18, 1.42, 40.76], [8.72, 1.42, 39.07], [0.53, 4.3, 39.07], [2.18, 1.42, 37.38], [0.55, 4.3, 35.77], [8.74, 1.42, 34.09], [2.2, 1.42, 34.09], [0.55, 4.3, 32.4], [2.46, 1.59, 30.13], [8.9, 1.06, 28.63], [0.4, 4.13, 29.4], [8.97, 3.79, 26.6]], "relaxed_positions_A": [[2.46, 7.84, 6.8], [0.82, 9.39, 7.01], [2.46, 3.89, 7.3], [0.82, 2.05, 7.53], [0.82, 5.4, 8.26], [2.45, 6.97, 8.66], [2.46, 10.64, 8.59], [2.46, 1.25, 8.78], [0.82, 8.21, 9.39], [2.46, 3.24, 9.76], [0.82, 10.22, 10.15], [0.82, 0.82, 10.27], [0.82, 4.53, 10.31], [2.46, 5.98, 10.65], [2.46, 9.62, 11.52], [0.82, 7.52, 11.88], [2.46, 1.76, 11.99], [0.82, 3.83, 12.36], [0.82, 0.24, 13.2], [2.46, 10.29, 13.6], [2.46, 6.62, 13.6], [2.46, 4.48, 13.71], [0.82, 9.01, 14.17], [2.46, 2.5, 14.61], [0.82, 7.04, 15.08], [0.82, 4.9, 15.19], [0.82, 1.22, 15.19], [2.46, 11.28, 15.59], [2.46, 7.68, 16.43], [0.82, 9.76, 16.79], [2.46, 4.0, 16.91], [0.82, 1.93, 17.28], [0.82, 5.52, 18.11], [2.46, 6.98, 18.51], [2.46, 10.66, 18.51], [2.46, 1.28, 18.62], [0.82, 8.26, 19.09], [2.46, 3.25, 19.53], [0.82, 10.24, 20.0], [0.82, 0.86, 20.1], [0.82, 4.53, 20.11], [2.46, 6.0, 20.51], [2.45, 9.6, 21.34], [0.83, 7.5, 21.73], [2.46, 1.8, 21.78], [0.83, 3.86, 22.17], [0.78, 0.21, 23.02], [2.47, 10.28, 23.45], [2.44, 6.7, 23.54], [2.45, 4.5, 23.61], [0.8, 9.07, 23.98], [2.47, 2.49, 24.42], [0.74, 7.03, 24.98], [0.79, 4.85, 24.95], [0.83, 1.26, 24.87], [2.49, 11.45, 25.44], [5.73, 7.84, 6.8], [4.09, 9.39, 7.01], [5.73, 3.89, 7.3], [4.09, 2.05, 7.53], [4.09, 5.4, 8.26], [5.73, 6.97, 8.66], [5.73, 10.64, 8.59], [5.73, 1.25, 8.78], [4.09, 8.21, 9.39], [5.73, 3.24, 9.76], [4.09, 10.22, 10.15], [4.09, 0.82, 10.27], [4.09, 4.53, 10.31], [5.73, 5.98, 10.65], [5.73, 9.62, 11.52], [4.09, 7.52, 11.88], [5.73, 1.76, 11.99], [4.09, 3.83, 12.36], [4.09, 0.24, 13.2], [5.73, 10.29, 13.6], [5.73, 6.62, 13.6], [5.73, 4.48, 13.71], [4.09, 9.01, 14.17], [5.73, 2.5, 14.61], [4.09, 7.04, 15.08], [4.09, 4.9, 15.19], [4.09, 1.22, 15.19], [5.73, 11.28, 15.59], [5.73, 7.68, 16.43], [4.09, 9.76, 16.79], [5.73, 4.0, 16.91], [4.09, 1.93, 17.28], [4.09, 5.52, 18.11], [5.73, 6.98, 18.51], [5.73, 10.66, 18.51], [5.73, 1.28, 18.62], [4.09, 8.26, 19.09], [5.73, 3.25, 19.53], [4.09, 10.24, 20.0], [4.09, 0.86, 20.1], [4.09, 4.53, 20.11], [5.73, 6.0, 20.49], [5.75, 9.6, 21.36], [4.08, 7.52, 21.72], [5.74, 1.78, 21.79], [4.09, 3.83, 22.19], [4.1, 0.22, 22.97], [5.73, 10.25, 23.48], [5.73, 6.67, 23.41], [5.72, 4.49, 23.58], [4.08, 9.0, 23.93], [5.75, 2.49, 24.43], [4.15, 7.08, 24.94], [4.08, 4.91, 24.96], [4.11, 1.2, 24.86], [5.75, 11.41, 25.39], [9.01, 7.84, 6.8], [7.37, 9.39, 7.01], [9.01, 3.89, 7.3], [7.37, 2.05, 7.53], [7.37, 5.4, 8.26], [9.0, 6.97, 8.66], [9.01, 10.64, 8.59], [9.01, 1.25, 8.78], [7.37, 8.21, 9.39], [9.01, 3.24, 9.76], [7.37, 10.22, 10.15], [7.37, 0.82, 10.27], [7.37, 4.53, 10.31], [9.01, 5.98, 10.65], [9.01, 9.62, 11.52], [7.37, 7.52, 11.88], [9.01, 1.76, 11.99], [7.37, 3.83, 12.36], [7.37, 0.24, 13.2], [9.01, 10.29, 13.6], [9.01, 6.62, 13.6], [9.01, 4.48, 13.71], [7.37, 9.01, 14.17], [9.01, 2.5, 14.61], [7.37, 7.04, 15.08], [7.37, 4.9, 15.19], [7.37, 1.22, 15.19], [9.01, 11.28, 15.59], [9.01, 7.68, 16.43], [7.37, 9.76, 16.79], [9.01, 4.0, 16.91], [7.37, 1.93, 17.28], [7.37, 5.52, 18.11], [9.01, 6.98, 18.51], [9.01, 10.66, 18.51], [9.01, 1.28, 18.62], [7.37, 8.26, 19.09], [9.01, 3.25, 19.53], [7.37, 10.24, 20.0], [7.37, 0.86, 20.1], [7.37, 4.53, 20.11], [9.01, 6.0, 20.51], [9.0, 9.54, 21.29], [7.36, 7.5, 21.69], [9.01, 1.82, 21.77], [7.35, 3.85, 22.17], [7.44, 0.18, 23.01], [9.01, 10.22, 23.3], [8.97, 6.69, 23.47], [8.99, 4.52, 23.53], [7.42, 9.05, 24.06], [9.0, 2.47, 24.24], [7.28, 7.04, 24.93], [7.38, 4.89, 24.95], [7.39, 1.22, 24.88], [9.04, 0.38, 25.98], [7.11, 4.27, 50.83], [3.8, 4.27, 49.09], [5.41, 7.14, 49.08], [7.08, 4.27, 47.37], [5.45, 7.15, 45.77], [3.82, 4.27, 44.09], [7.11, 4.27, 44.09], [5.45, 7.15, 42.4], [7.09, 4.27, 40.79], [3.81, 4.27, 39.1], [5.43, 7.15, 39.1], [7.09, 4.27, 37.42], [5.45, 7.15, 35.81], [3.82, 4.27, 34.12], [7.11, 4.27, 34.12], [5.45, 7.15, 32.43], [7.17, 3.89, 30.6], [2.46, 4.42, 26.95], [5.67, 7.36, 27.02], [5.68, 3.99, 26.81], [7.11, 10.02, 50.83], [3.8, 10.03, 49.09], [5.41, 1.38, 49.08], [7.08, 10.03, 47.37], [5.45, 1.39, 45.77], [3.82, 10.03, 44.09], [7.11, 10.03, 44.09], [5.45, 1.39, 42.4], [7.09, 10.03, 40.79], [3.81, 10.03, 39.1], [5.43, 1.39, 39.1], [7.09, 10.03, 37.42], [5.45, 1.39, 35.81], [3.82, 10.03, 34.12], [7.11, 10.03, 34.12], [5.45, 1.39, 32.43], [6.93, 10.22, 30.65], [4.18, 10.39, 27.27], [5.6, 1.41, 29.14], [7.43, 10.01, 26.78], [2.2, 7.15, 50.83], [8.71, 7.15, 49.09], [0.5, 10.02, 49.08], [2.17, 7.15, 47.37], [0.54, 10.03, 45.77], [8.73, 7.15, 44.09], [2.2, 7.15, 44.09], [0.54, 10.03, 42.4], [2.17, 7.15, 40.79], [8.72, 7.15, 39.1], [0.52, 10.03, 39.1], [2.17, 7.15, 37.42], [0.54, 10.03, 35.81], [8.73, 7.15, 34.12], [2.2, 7.15, 34.12], [0.54, 10.03, 32.43], [1.87, 7.04, 30.29], [8.63, 6.86, 28.42], [0.01, 9.6, 29.52], [0.9, 9.88, 26.6], [2.2, 1.39, 50.83], [8.71, 1.39, 49.09], [0.5, 4.26, 49.08], [2.17, 1.39, 47.37], [0.54, 4.27, 45.77], [8.73, 1.39, 44.09], [2.2, 1.39, 44.09], [0.54, 4.27, 42.4], [2.17, 1.39, 40.79], [8.72, 1.39, 39.1], [0.52, 4.27, 39.1], [2.17, 1.39, 37.42], [0.54, 4.27, 35.81], [8.73, 1.39, 34.12], [2.2, 1.39, 34.12], [0.54, 4.27, 32.43], [2.43, 1.55, 30.19], [8.89, 1.07, 28.62], [0.39, 4.12, 29.43], [8.97, 3.77, 26.59]], "largest_force_eV_per_A": 0.047}, "notes_on_the_results": {"warnings": ["The joined cell has next to no gap in r²SCAN, so the offsets depend on how the states there are filled.", "The joined cell has rearranged, moving an atom of K in K₃P by 3.9 Å, and another search could end elsewhere.", "The crystals have begun to react or mix, and the values include that. These atoms have lost at least half of their shortest bonds to their own crystal, and are bonded to the other: 1 K of K₃P (from P to O) and 1 P of K₃P (from K to In)."]}, "run_times": ["structure search with the learned potential PET-MAD and D3 (248 atoms): 999 s on 16 vCPUs (AMD EPYC).", "r²SCAN+rVV10 potentials and edges of a bulk crystal in our DFT code, 2 runs (8 to 28 atoms): 7 to 10 s each on 16 vCPUs (AMD EPYC).", "HSE06 band edges of a bulk crystal in our DFT code (28 atoms): 8 s on 60 vCPUs (AMD EPYC).", "HSE06 band edges of a bulk crystal in our DFT code (8 atoms): 8 s on 16 vCPUs (AMD EPYC).", "r²SCAN+rVV10 relaxation of a slab in our DFT code, 7 runs (80 to 248 atoms): 43 to 1,454 s each on 16 vCPUs (AMD EPYC, Intel Xeon).", "r²SCAN+rVV10 single point of a slab in our DFT code, 7 runs (80 to 248 atoms): 41 to 475 s each on 16 vCPUs (AMD EPYC).", "HSE06 band edges of SrIn₂O₄, at listed points and over the zone, in our DFT code (28 atoms): 27 s on 16 vCPUs (AMD EPYC).", "HSE06 band edges of K₃P, at listed points and over the zone, in our DFT code (8 atoms): 12 s on 16 vCPUs (AMD EPYC)."]}